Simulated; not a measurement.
{"series": "Adsorption of trimethylsilyl compounds, Me3SiX, on hydroxylated wurtzite ZnO(10-10), with 3.0 terminal OH, 3.0 bridging OH and 3.0 H₂O per nm²", "what_changes": "the group X", "about": "These values are gathered from the members' own records, and the series may have further members that aren't given here. A pair of members is compared in the methods that have both. The methods disagree on it if two put it in opposite orders, each by more than any stated margin, and it's otherwise too close to tell if one is within that margin. Signs are counted likewise. A percentage is null where the mean size is within the margin. Agreement between methods doesn't show that they're right.", "quantities": [{"quantity": "adsorption energy, in eV", "methods_and_checks": ["Plane-wave PAW DFT, with one adsorbate in a periodic slab's cell. A learned potential proposed the poses, r²SCAN+rVV10 relaxed the best, and the other functionals took its lowest structure, which they relaxed again on metals and left as it was elsewhere, so another form may be lower in them. Each value is for the lowest structure found in which the adsorbate stays whole, counted from the clean slab and the free adsorbate, and is negative for binding. A member that reacted in every start, or in effect in its lowest structure, is missing. Reactions weren't searched for and no barrier was calculated, so a member with no remark on a lower product may be only metastable too. Members can also differ in their cell, as each one's coverage shows, and unlike surfaces in their slab's thickness and in how fully they're ended."], "members": [{"member": "SiHMe3", "note": "0.7 per nm²; no bond to the surface; its class is unchecked against measurements", "r²SCAN+rVV10": -0.52, "rev-vdW-DF2": -0.41, "RPBE-D3": -0.53, "HSE06-D3": -0.54, "ωB97M-V": -0.53}, {"member": "SiMe3Cl", "note": "0.7 per nm²; no bond to the surface; the search also met a lower product of a reaction, at -1.40 eV in r²SCAN+rVV10; its class is unchecked against measurements", "r²SCAN+rVV10": -0.55, "rev-vdW-DF2": -0.43, "RPBE-D3": -0.49, "HSE06-D3": -0.56, "ωB97M-V": -0.55}, {"member": "SiMe3(NMe2)", "note": "0.7 per nm²; hydrogen-bonded; its class is unchecked against measurements", "r²SCAN+rVV10": -0.77, "rev-vdW-DF2": -0.67, "RPBE-D3": -0.74, "HSE06-D3": -0.76, "ωB97M-V": -0.72}, {"member": "SiMe3(NHSiMe3)", "note": "0.7 per nm²; hydrogen-bonded; its class is unchecked against measurements", "r²SCAN+rVV10": -0.97, "rev-vdW-DF2": -0.84, "RPBE-D3": -0.94, "HSE06-D3": -1.01, "ωB97M-V": -0.92}], "agreement": {"margin": 0.05, "all methods": {"on_each_member's_sign": {"agree": 4, "disagree": 0}, "on_each_pair's_order": {"agree": 5, "disagree": 0, "too_close_to_tell": 1}}, "rev-vdW-DF2 against r²SCAN+rVV10": {"on_each_member's_sign": {"agree": 4, "disagree": 0}, "on_each_pair's_order": {"agree": 5, "disagree": 0, "too_close_to_tell": 1}, "mean_difference": 0.115, "mean_absolute_difference_as_percent_of_the_mean_size": 16.4, "mean_absolute_difference_in_changes_between_members_as_percent_of_their_mean_size": 6.4}, "RPBE-D3 against r²SCAN+rVV10": {"on_each_member's_sign": {"agree": 4, "disagree": 0}, "on_each_pair's_order": {"agree": 5, "disagree": 0, "too_close_to_tell": 1}, "mean_difference": 0.0275, "mean_absolute_difference_as_percent_of_the_mean_size": 4.6, "mean_absolute_difference_in_changes_between_members_as_percent_of_their_mean_size": 13.4}, "HSE06-D3 against r²SCAN+rVV10": {"on_each_member's_sign": {"agree": 4, "disagree": 0}, "on_each_pair's_order": {"agree": 5, "disagree": 0, "too_close_to_tell": 1}, "mean_difference": -0.015, "mean_absolute_difference_as_percent_of_the_mean_size": 2.8, "mean_absolute_difference_in_changes_between_members_as_percent_of_their_mean_size": 10.2}, "ωB97M-V against r²SCAN+rVV10": {"on_each_member's_sign": {"agree": 4, "disagree": 0}, "on_each_pair's_order": {"agree": 5, "disagree": 0, "too_close_to_tell": 1}, "mean_difference": 0.0225, "mean_absolute_difference_as_percent_of_the_mean_size": 3.9, "mean_absolute_difference_in_changes_between_members_as_percent_of_their_mean_size": 14.6}}}]}